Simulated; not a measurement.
{"material": "Cmcm MgTi₂O₅(001) on Pm-3m SrTiO₃(100)", "family": "junctions of semiconductors and insulators", "design": {"substrate": "SrTiO3", "film": "MgTi2O5", "fit": 1}, "method": "One abrupt interface between two stoichiometric slabs in vacuum, at 0 K, with the film strained to the substrate. Indices are on the axes of each space group's standard setting. Each crystal was relaxed beforehand in r²SCAN+rVV10 in VASP. The learned potential PET-MAD ranked its faces and endings, and with D3 chose the arrangement, and but for magnetic metals and some other magnets set the film's thinning and inner displacements and each slab's far face, which DFT holds as they are. r²SCAN+rVV10 in our DFT code (PAW, 480 eV, dipole correction) relaxed up to 6 Å on each side of the interface, and the same atoms of each slab alone, for up to three pairs of endings. The values are those of the pair with the highest work of separation less the cost of its two cuts, which is the potential's less what the bare slabs gain in DFT. Band edges are those of the unstrained bulk crystals in HSE06, plus any spin–orbit shift from r²SCAN in VASP, lined up by the atoms' potentials in each slab's middle, and followed to the interface along any field there.", "check_against_measurements": {"summary": "The valence offsets were compared with published measurements on 103 pairs, whatever face was measured, and the conduction offsets on 40, many of them derived from measured gaps. They were 0.91 and 0.93 eV off (root mean square). Half of the valence offsets were within 0.38 eV, but 19 missed by over 1 eV, and the worst by 3.9 eV. Sorted afterwards, those with a face that is said to be made neutral by a partly filled plane, or with a warning of a field, did no better than predicting no change, and those with a gap of over 6 eV were about 1.2 eV off. The work and the dipole are unchecked. About a fifth of the library was added after this comparison: most of its magnets, ordered alloys and semimetals, every crystal of over 24 atoms, and those with Pr, Nd or a noble gas.", "properties": {"valence offset": {"bar": "missed, with a mean error in a change of 0.92 eV, against a bar of 0.35 and 1.76 for predicting no change", "least_change_taken_as_resolved": "0.95 eV"}, "conduction offset": {"bar": "missed, with a mean error in a change of 0.70 eV, against a bar of 0.35 and 1.42 for predicting no change", "least_change_taken_as_resolved": "0.95 eV"}}}, "known_limit": "Our DFT code often warns that a k-mesh, which is shifted off Γ, lacks the crystal's symmetry. For 107 bulk crystals with that warning, the HSE06 gaps were within 0.1 eV of VASP's. Its effect on the slabs is untested.", "warnings": ["Nothing tests how far the two crystals would react in time, or whether this interface could be grown. Other faces, endings or oxygen contents can give very different values."], "substrate": {"formula": "SrTiO3", "space_group": "Pm-3m", "lattice_lengths_A": [3.902, 3.902, 3.902], "face": "(100)", "cells_in_the_ending": 1, "outer_planes_before_relaxing": "TiO₂, SrO at 2.0 Å", "on_the_relaxed_bare_face": "each element's outermost atom lies at a depth of 0.0 Å for O, 0.1 Å for Ti and 1.8 Å for Sr", "hse06_gap_eV": 3.34, "r2scan_rvv10_gap_without_spin_orbit_coupling_eV": 2.27, "spin_orbit_coupling_included": true, "bare_ionisation_energy_eV": 7.16, "bare_electron_affinity_eV": 3.82}, "film": {"formula": "MgTi2O5", "space_group": "Cmcm", "lattice_lengths_A": [3.732, 9.705, 9.969], "face": "(001)", "cells_in_the_ending": 1, "outer_planes_before_relaxing": "MgO, O at 1.4 Å, TiO at 1.8 Å", "on_the_relaxed_bare_face": "each element's outermost atom lies at a depth of 0.0 Å for O, 0.1 Å for Mg and 1.7 Å for Ti", "note": "The lattice lengths are the unstrained crystal's, and the bare levels the strained film's.", "hse06_gap_eV": 4.45, "r2scan_rvv10_gap_without_spin_orbit_coupling_eV": 3.23, "spin_orbit_coupling_included": false, "bare_ionisation_energy_eV": 6.2, "bare_electron_affinity_eV": 1.75}, "fit": "4 cells of MgTi₂O₅(001) on 5 of SrTiO₃(100), with [100] along [010], in 76.1 Å² and 253 atoms; the film is strained by +4.6% and +0.5% in the plane and −1.7% along its normal", "values": {"valence_offset_eV": -0.44, "conduction_offset_eV": 0.68, "work_of_separation_J_per_m2": 1.19, "shortest_distance_across_A": 1.95, "interface_dipole_eV": -1.39, "alignment": "straddling (type I), with the lower conduction edge in SrTiO₃ and the higher valence edge in SrTiO₃"}, "standard_errors": {}, "definitions": {"valence_offset_eV": "The film's valence edge less the substrate's.", "conduction_offset_eV": "The film's conduction edge less the substrate's.", "work_of_separation_J_per_m2": "The energy to part the interface into two relaxed slabs, with the film still strained.", "shortest_distance_across_A": "The shortest distance between an atom of the substrate and one of the film.", "interface_dipole_eV": "How far joining raises the film's levels against the substrate's, from where a common vacuum level puts them."}, "search": ["the learned potential PET-MAD, with D3's dispersion, relaxed 32 placings of 4 pairs of endings, and has a work of separation of 1.28 J/m² for this one", "SrTiO₃ ends, before relaxing and in one cell of its face, in TiO₂, SrO at 2.0 Å", "MgTi₂O₅ ends, before relaxing and in one cell of its face, in MgO, O at 1.4 Å, TiO at 1.8 Å"], "other_endings": ["in the same DFT with MgTi₂O₅ ending in O, TiO at 0.5 Å, TiO at 1.8 Å, O at 2.3 Å, which ranks 0.11 J/m² behind: valence offset −0.64 eV, conduction offset +0.48 eV, dipole +0.28 eV and work of separation 1.08 J/m², with a bare ionisation energy of 8.07 eV for MgTi₂O₅ and Ti–O nearest across (its joined cell's furthest atom, of O, moved 0.78 Å; less sure, for the start of a reaction or of mixing)", "in the same DFT with SrTiO₃ ending in SrO, TiO₂ at 2.0 Å and MgTi₂O₅ ending in O, TiO at 0.5 Å, TiO at 1.8 Å, O at 2.3 Å, which ranks 0.14 J/m² behind: valence offset −0.42 eV, conduction offset +0.70 eV, dipole +3.05 eV and work of separation 1.05 J/m², with a bare ionisation energy of 4.60 eV for SrTiO₃, a bare ionisation energy of 8.07 eV for MgTi₂O₅ and Ti–O nearest across (its joined cell's furthest atom, of O, moved 0.96 Å; less sure, for the start of a reaction or of mixing)"], "bonding": "shortest distance across 1.95 Å (O–Ti, the film's atom first); contacts within 1.17 times their covalent radii and 0.7 Å of both atoms' shortest: O–Ti 3.9 per nm² at 1.95–2.00 Å, Mg–O 6.6 per nm² at 2.02–2.22 Å", "structure": {"cell_A": [[3.902, 0.0, 0.0], [0.0, 19.51, 0.0], [0.0, 0.0, 51.2]], "symbols": "Sr O Ti O O Sr O Ti O O Sr O Ti O O Sr O Ti O O Sr O Ti O O Sr O Ti O O Sr O Ti O O Sr O Ti O O Sr O Ti O O Sr O Ti O O Sr O Ti O O Sr O Ti O O Sr O Ti O O Sr O Ti O O Sr O Ti O O Sr O Ti O O Sr O Ti O O Sr O Ti O O Sr O Ti O O Sr O Ti O O Sr O Ti O O Sr O Ti O O Sr O Ti O O Sr O Ti O O Sr O Ti O O O Ti O O Ti O Mg O O Ti O O Ti O Mg O O Ti O O Ti O Mg O O Ti O O Ti O Mg O O Ti O O Ti O Mg O O Ti O O Ti O Mg O O Ti O O Ti O Mg O O Ti O O Ti O Mg O O Ti O O Ti O Mg O O Ti O O Ti O Mg O O Ti O O Ti O Mg O O Ti O O Ti O Mg O O Ti O O Ti O Mg O O Ti O O Ti O Mg O O Ti O O Ti O Mg O O Ti O O Ti O Mg O", "substrate_atoms": 125, "positions_from_the_learned_potential_A": [[0.0, 0.0, 6.97], [1.95, 1.95, 6.76], [1.95, 1.95, 8.66], [3.9, 1.95, 8.71], [1.95, 19.51, 8.71], [0.0, 0.0, 10.71], [1.95, 1.95, 10.67], [1.95, 1.95, 12.61], [0.0, 1.95, 12.61], [1.95, 0.0, 12.61], [0.0, 0.0, 14.56], [1.95, 1.95, 14.56], [1.95, 1.95, 16.51], [0.0, 1.95, 16.51], [1.95, 0.0, 16.51], [0.0, 0.0, 18.46], [1.95, 1.95, 18.46], [1.93, 1.99, 20.47], [0.04, 1.93, 20.44], [1.98, 19.48, 20.47], [0.04, 0.05, 22.45], [2.08, 1.97, 22.44], [2.11, 1.98, 24.45], [0.22, 1.73, 24.45], [2.01, 19.31, 24.21], [0.0, 3.9, 6.97], [1.95, 5.85, 6.76], [1.95, 5.85, 8.66], [3.9, 5.85, 8.71], [1.95, 3.9, 8.71], [0.0, 3.9, 10.71], [1.95, 5.85, 10.67], [1.95, 5.85, 12.61], [0.0, 5.85, 12.61], [1.95, 3.9, 12.61], [0.0, 3.9, 14.56], [1.95, 5.85, 14.56], [1.95, 5.85, 16.51], [0.0, 5.85, 16.51], [1.95, 3.9, 16.51], [0.0, 3.9, 18.46], [1.95, 5.85, 18.46], [1.92, 5.87, 20.43], [3.85, 5.84, 20.43], [1.96, 3.89, 20.44], [3.83, 3.97, 22.48], [1.76, 5.83, 22.41], [1.69, 6.15, 24.35], [3.64, 5.87, 24.3], [2.13, 3.78, 24.56], [0.0, 7.81, 6.97], [1.95, 9.75, 6.76], [1.95, 9.76, 8.66], [3.9, 9.75, 8.71], [1.95, 7.8, 8.71], [0.0, 7.8, 10.71], [1.95, 9.75, 10.67], [1.95, 9.76, 12.61], [0.0, 9.76, 12.61], [1.95, 7.8, 12.61], [0.0, 7.8, 14.56], [1.95, 9.76, 14.56], [1.95, 9.76, 16.51], [0.0, 9.76, 16.51], [1.95, 7.8, 16.51], [0.0, 7.8, 18.46], [1.95, 9.76, 18.46], [1.94, 9.76, 20.41], [0.02, 9.75, 20.39], [1.94, 7.78, 20.41], [3.86, 7.88, 22.38], [2.04, 9.71, 22.32], [2.13, 9.97, 24.31], [0.11, 9.82, 24.34], [1.86, 7.9, 24.26], [0.0, 11.71, 6.97], [1.95, 13.65, 6.76], [1.95, 13.66, 8.66], [3.9, 13.65, 8.71], [1.95, 11.7, 8.71], [0.0, 11.71, 10.71], [1.95, 13.66, 10.67], [1.95, 13.66, 12.61], [0.0, 13.66, 12.61], [1.95, 11.71, 12.61], [0.0, 11.71, 14.56], [1.95, 13.66, 14.56], [1.95, 13.66, 16.51], [0.0, 13.66, 16.51], [1.95, 11.71, 16.51], [0.0, 11.71, 18.46], [1.95, 13.66, 18.46], [1.95, 13.7, 20.32], [0.0, 13.64, 20.37], [1.96, 11.71, 20.41], [0.04, 11.7, 22.27], [1.93, 13.83, 22.27], [1.85, 13.64, 24.06], [0.05, 13.57, 24.21], [2.02, 11.75, 23.9], [0.0, 15.61, 6.97], [1.95, 17.56, 6.76], [1.95, 17.56, 8.66], [3.9, 17.56, 8.71], [1.95, 15.61, 8.71], [0.0, 15.61, 10.71], [1.95, 17.56, 10.67], [1.95, 17.56, 12.61], [0.0, 17.56, 12.61], [1.95, 15.61, 12.61], [0.0, 15.61, 14.56], [1.95, 17.56, 14.56], [1.95, 17.56, 16.51], [0.0, 17.56, 16.51], [1.95, 15.61, 16.51], [0.0, 15.61, 18.46], [1.95, 17.56, 18.46], [1.94, 17.59, 20.36], [0.01, 17.54, 20.39], [1.97, 15.6, 20.29], [3.86, 15.61, 22.34], [1.96, 17.35, 22.32], [1.9, 17.49, 24.14], [0.07, 17.47, 24.25], [2.17, 15.49, 24.41], [2.64, 3.66, 44.44], [0.68, 6.89, 43.74], [2.64, 6.37, 43.86], [0.69, 5.05, 42.75], [2.63, 4.67, 42.83], [0.69, 7.69, 42.15], [0.69, 6.12, 40.84], [2.64, 5.36, 40.89], [0.69, 7.66, 39.56], [2.64, 4.52, 39.07], [0.69, 5.02, 39.04], [2.64, 6.28, 37.82], [0.69, 6.77, 37.78], [2.64, 3.64, 37.3], [2.64, 5.14, 35.98], [0.69, 5.92, 35.98], [2.64, 3.64, 34.65], [0.69, 6.77, 34.17], [2.64, 6.28, 34.14], [0.69, 5.02, 32.92], [2.64, 4.52, 32.88], [0.69, 7.66, 32.4], [0.79, 6.14, 31.08], [2.75, 5.36, 31.09], [0.98, 7.62, 29.75], [2.75, 4.52, 29.28], [0.9, 5.01, 29.24], [2.98, 6.24, 28.08], [0.92, 6.68, 27.96], [2.9, 3.63, 27.54], [3.29, 4.86, 26.11], [1.31, 5.78, 26.26], [2.64, 13.41, 44.44], [0.68, 16.65, 43.74], [2.64, 16.13, 43.86], [0.69, 14.8, 42.75], [2.63, 14.42, 42.83], [0.69, 17.44, 42.15], [0.69, 15.87, 40.84], [2.64, 15.11, 40.89], [0.69, 17.41, 39.56], [2.64, 14.28, 39.07], [0.69, 14.77, 39.04], [2.64, 16.03, 37.82], [0.69, 16.53, 37.78], [2.64, 13.39, 37.3], [2.64, 14.9, 35.98], [0.69, 15.68, 35.98], [2.64, 13.39, 34.65], [0.69, 16.53, 34.17], [2.64, 16.03, 34.14], [0.69, 14.77, 32.92], [2.64, 14.28, 32.88], [0.69, 17.41, 32.4], [0.64, 15.93, 31.07], [2.6, 15.11, 31.06], [0.63, 17.48, 29.79], [2.48, 14.33, 29.28], [0.64, 14.74, 29.29], [2.59, 16.07, 28.19], [0.65, 16.56, 27.99], [2.47, 13.38, 27.3], [2.66, 15.15, 26.34], [0.65, 15.6, 26.5], [0.68, 8.54, 44.44], [2.63, 11.77, 43.74], [0.69, 11.25, 43.86], [2.64, 9.92, 42.75], [0.68, 9.54, 42.83], [2.64, 12.57, 42.15], [2.64, 11.0, 40.84], [0.69, 10.24, 40.89], [2.64, 12.53, 39.56], [0.69, 9.4, 39.07], [2.64, 9.89, 39.04], [0.69, 11.15, 37.82], [2.64, 11.65, 37.78], [0.69, 8.51, 37.3], [0.69, 10.02, 35.98], [2.64, 10.8, 35.98], [0.68, 8.51, 34.65], [2.64, 11.65, 34.17], [0.69, 11.15, 34.14], [2.64, 9.89, 32.92], [0.69, 9.4, 32.88], [2.64, 12.54, 32.4], [2.61, 11.03, 31.03], [0.64, 10.22, 31.05], [2.45, 12.52, 29.65], [0.75, 9.33, 29.28], [2.54, 9.88, 29.19], [0.47, 11.19, 27.97], [2.36, 11.69, 27.93], [0.64, 8.43, 27.49], [0.27, 9.95, 26.38], [2.25, 10.41, 26.2], [0.68, 18.29, 44.44], [2.63, 2.02, 43.74], [0.69, 1.5, 43.86], [2.64, 0.17, 42.75], [0.68, 19.3, 42.83], [2.64, 2.81, 42.15], [2.64, 1.24, 40.84], [0.69, 0.48, 40.89], [2.64, 2.78, 39.56], [0.69, 19.15, 39.07], [2.64, 0.14, 39.04], [0.69, 1.4, 37.82], [2.64, 1.89, 37.78], [0.69, 18.27, 37.3], [0.69, 0.27, 35.98], [2.64, 1.05, 35.98], [0.68, 18.27, 34.65], [2.64, 1.89, 34.17], [0.69, 1.4, 34.14], [2.64, 0.14, 32.92], [0.69, 19.15, 32.88], [2.64, 2.78, 32.4], [2.6, 1.27, 31.09], [0.65, 0.5, 31.09], [2.52, 2.79, 29.78], [0.63, 19.18, 29.27], [2.56, 0.15, 29.25], [0.55, 1.4, 28.08], [2.61, 1.88, 28.05], [0.6, 18.33, 27.41], [0.43, 0.38, 26.13], [2.35, 1.22, 26.27]], "relaxed_positions_A": [[0.0, 0.0, 6.97], [1.95, 1.95, 6.76], [1.95, 1.95, 8.66], [3.9, 1.95, 8.71], [1.95, 19.51, 8.71], [0.0, 0.0, 10.71], [1.95, 1.95, 10.67], [1.95, 1.95, 12.61], [0.0, 1.95, 12.61], [1.95, 0.0, 12.61], [0.0, 0.0, 14.56], [1.95, 1.95, 14.56], [1.95, 1.95, 16.51], [0.0, 1.95, 16.51], [1.95, 0.0, 16.51], [0.0, 0.0, 18.46], [1.95, 1.95, 18.46], [1.94, 1.98, 20.47], [0.04, 1.94, 20.45], [1.97, 19.49, 20.47], [0.04, 0.03, 22.45], [2.09, 1.96, 22.44], [2.12, 1.98, 24.44], [0.21, 1.74, 24.45], [2.0, 19.31, 24.23], [0.0, 3.9, 6.97], [1.95, 5.85, 6.76], [1.95, 5.85, 8.66], [3.9, 5.85, 8.71], [1.95, 3.9, 8.71], [0.0, 3.9, 10.71], [1.95, 5.85, 10.67], [1.95, 5.85, 12.61], [0.0, 5.85, 12.61], [1.95, 3.9, 12.61], [0.0, 3.9, 14.56], [1.95, 5.85, 14.56], [1.95, 5.85, 16.51], [0.0, 5.85, 16.51], [1.95, 3.9, 16.51], [0.0, 3.9, 18.46], [1.95, 5.85, 18.46], [1.93, 5.86, 20.44], [3.85, 5.84, 20.43], [1.96, 3.89, 20.44], [3.85, 3.96, 22.48], [1.76, 5.83, 22.41], [1.7, 6.15, 24.36], [3.64, 5.86, 24.29], [2.12, 3.78, 24.56], [0.0, 7.81, 6.97], [1.95, 9.75, 6.76], [1.95, 9.76, 8.66], [3.9, 9.75, 8.71], [1.95, 7.8, 8.71], [0.0, 7.8, 10.71], [1.95, 9.75, 10.67], [1.95, 9.76, 12.61], [0.0, 9.76, 12.61], [1.95, 7.8, 12.61], [0.0, 7.8, 14.56], [1.95, 9.76, 14.56], [1.95, 9.76, 16.51], [0.0, 9.76, 16.51], [1.95, 7.8, 16.51], [0.0, 7.8, 18.46], [1.95, 9.76, 18.46], [1.95, 9.75, 20.41], [0.02, 9.75, 20.39], [1.94, 7.79, 20.41], [3.86, 7.87, 22.39], [2.04, 9.72, 22.33], [2.12, 9.96, 24.32], [0.12, 9.81, 24.35], [1.88, 7.9, 24.26], [0.0, 11.71, 6.97], [1.95, 13.65, 6.76], [1.95, 13.66, 8.66], [3.9, 13.65, 8.71], [1.95, 11.7, 8.71], [0.0, 11.71, 10.71], [1.95, 13.66, 10.67], [1.95, 13.66, 12.61], [0.0, 13.66, 12.61], [1.95, 11.71, 12.61], [0.0, 11.71, 14.56], [1.95, 13.66, 14.56], [1.95, 13.66, 16.51], [0.0, 13.66, 16.51], [1.95, 11.71, 16.51], [0.0, 11.71, 18.46], [1.95, 13.66, 18.46], [1.95, 13.69, 20.33], [0.0, 13.65, 20.37], [1.96, 11.72, 20.41], [0.04, 11.69, 22.27], [1.93, 13.83, 22.28], [1.85, 13.63, 24.07], [0.05, 13.56, 24.22], [2.02, 11.74, 23.9], [0.0, 15.61, 6.97], [1.95, 17.56, 6.76], [1.95, 17.56, 8.66], [3.9, 17.56, 8.71], [1.95, 15.61, 8.71], [0.0, 15.61, 10.71], [1.95, 17.56, 10.67], [1.95, 17.56, 12.61], [0.0, 17.56, 12.61], [1.95, 15.61, 12.61], [0.0, 15.61, 14.56], [1.95, 17.56, 14.56], [1.95, 17.56, 16.51], [0.0, 17.56, 16.51], [1.95, 15.61, 16.51], [0.0, 15.61, 18.46], [1.95, 17.56, 18.46], [1.94, 17.58, 20.37], [0.01, 17.55, 20.4], [1.97, 15.6, 20.3], [3.87, 15.61, 22.35], [1.96, 17.37, 22.33], [1.9, 17.49, 24.15], [0.06, 17.47, 24.24], [2.16, 15.48, 24.42], [2.63, 3.67, 44.45], [0.68, 6.9, 43.75], [2.63, 6.38, 43.87], [0.68, 5.05, 42.75], [2.63, 4.68, 42.83], [0.68, 7.7, 42.16], [0.68, 6.13, 40.84], [2.63, 5.37, 40.9], [0.68, 7.67, 39.57], [2.63, 4.53, 39.08], [0.68, 5.03, 39.04], [2.63, 6.29, 37.83], [0.68, 6.78, 37.79], [2.63, 3.64, 37.31], [2.63, 5.15, 35.99], [0.68, 5.93, 35.98], [2.63, 3.65, 34.66], [0.68, 6.78, 34.18], [2.63, 6.29, 34.14], [0.68, 5.03, 32.93], [2.63, 4.53, 32.89], [0.68, 7.67, 32.4], [0.78, 6.14, 31.09], [2.74, 5.36, 31.1], [0.96, 7.62, 29.76], [2.76, 4.53, 29.29], [0.88, 5.01, 29.26], [2.96, 6.24, 28.09], [0.9, 6.69, 27.98], [2.89, 3.63, 27.55], [3.29, 4.85, 26.12], [1.3, 5.79, 26.27], [2.63, 13.42, 44.45], [0.68, 16.66, 43.75], [2.63, 16.14, 43.87], [0.68, 14.81, 42.75], [2.63, 14.43, 42.83], [0.68, 17.45, 42.16], [0.68, 15.88, 40.84], [2.63, 15.12, 40.9], [0.68, 17.42, 39.57], [2.63, 14.28, 39.08], [0.68, 14.78, 39.04], [2.63, 16.04, 37.83], [0.68, 16.54, 37.79], [2.63, 13.4, 37.31], [2.63, 14.91, 35.99], [0.68, 15.69, 35.98], [2.63, 13.4, 34.66], [0.68, 16.54, 34.18], [2.63, 16.04, 34.14], [0.68, 14.78, 32.93], [2.63, 14.28, 32.89], [0.68, 17.42, 32.4], [0.64, 15.93, 31.08], [2.6, 15.11, 31.08], [0.62, 17.48, 29.8], [2.49, 14.34, 29.3], [0.64, 14.75, 29.3], [2.6, 16.07, 28.2], [0.65, 16.58, 28.01], [2.48, 13.38, 27.3], [2.66, 15.15, 26.35], [0.66, 15.62, 26.52], [0.68, 8.54, 44.45], [2.63, 11.78, 43.75], [0.68, 11.26, 43.87], [2.63, 9.93, 42.75], [0.68, 9.55, 42.83], [2.63, 12.57, 42.16], [2.63, 11.01, 40.84], [0.68, 10.25, 40.9], [2.63, 12.54, 39.57], [0.68, 9.41, 39.08], [2.63, 9.9, 39.04], [0.68, 11.16, 37.83], [2.63, 11.66, 37.79], [0.68, 8.52, 37.31], [0.68, 10.03, 35.99], [2.63, 10.81, 35.98], [0.68, 8.52, 34.66], [2.63, 11.66, 34.18], [0.68, 11.16, 34.14], [2.63, 9.9, 32.93], [0.68, 9.41, 32.89], [2.63, 12.54, 32.4], [2.6, 11.03, 31.04], [0.63, 10.22, 31.07], [2.46, 12.53, 29.65], [0.74, 9.34, 29.29], [2.53, 9.89, 29.21], [0.47, 11.19, 27.97], [2.39, 11.69, 27.93], [0.63, 8.43, 27.5], [0.28, 9.95, 26.38], [2.25, 10.41, 26.21], [0.68, 18.3, 44.45], [2.63, 2.02, 43.75], [0.68, 1.5, 43.87], [2.63, 0.18, 42.75], [0.68, 19.31, 42.83], [2.63, 2.82, 42.16], [2.63, 1.25, 40.84], [0.68, 0.49, 40.9], [2.63, 2.79, 39.57], [0.68, 19.16, 39.08], [2.63, 0.15, 39.04], [0.68, 1.41, 37.83], [2.63, 1.9, 37.79], [0.68, 18.28, 37.31], [0.68, 0.27, 35.99], [2.63, 1.06, 35.98], [0.68, 18.28, 34.66], [2.63, 1.9, 34.18], [0.68, 1.41, 34.14], [2.63, 0.15, 32.93], [0.68, 19.16, 32.89], [2.63, 2.79, 32.4], [2.59, 1.27, 31.1], [0.64, 0.5, 31.1], [2.53, 2.79, 29.79], [0.61, 19.19, 29.28], [2.56, 0.15, 29.26], [0.55, 1.4, 28.09], [2.6, 1.89, 28.07], [0.6, 18.34, 27.42], [0.44, 0.41, 26.15], [2.36, 1.24, 26.28]], "largest_force_eV_per_A": 0.013}, "run_times": ["structure search with the learned potential PET-MAD and D3 (253 atoms): 1,135 s on 16 vCPUs (AMD EPYC).", "r²SCAN+rVV10 potentials and edges of a bulk crystal in our DFT code, 2 runs (5 to 16 atoms): 4 to 15 s each on 16 vCPUs (AMD EPYC, Intel Xeon).", "HSE06 band edges of a bulk crystal in our DFT code, 2 runs (5 to 16 atoms): 5 to 21 s each on 16 vCPUs (Intel Xeon).", "r²SCAN+rVV10 relaxation of a slab in our DFT code, 7 runs (125 to 253 atoms): 75 to 1,602 s each on 16 vCPUs (AMD EPYC, Intel Xeon).", "r²SCAN+rVV10 single point of a slab in our DFT code, 3 runs (253 atoms): 174 to 198 s each on 60 vCPUs (AMD EPYC, Intel Xeon).", "r²SCAN+rVV10 single point of a slab in our DFT code, 4 runs (125 to 128 atoms): 48 to 145 s each on 16 vCPUs (AMD EPYC)."]}